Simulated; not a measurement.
{"material": "amorphous Al₄₂Si₄₁Ta₁₇ oxide", "family": "silicate, aluminate and oxynitride glasses", "design": {"Al": 42, "Mg": 0, "Sr": 0, "La": 0, "Y": 0, "Sc": 0, "Ta": 17, "Ti": 0, "nitrogen": 0}, "nominal_atomic_percent": {"Al": 14.61, "Si": 14.26, "Ta": 5.91, "O": 65.22}, "method": "One small cell of this glass, which a learned potential quenched from the melt. r²SCAN in the DFT code relaxed the atoms without spin, in a cell whose volume the potential had set, and HSE06 was run on the result. A gap lies between a cell's highest filled and lowest empty levels at Γ, so tail and defect states count. The formation energy is from the elements' crystals and O₂ and N₂ molecules, with no correction. The quench is many orders of magnitude faster than any real melt's, and the glass has no hydrogen or pores, so a deposited film may be denser or lighter. This composition may crystallise or unmix when it is really melted.", "check_against_measurements": "None of these values has been checked against measurements.", "atoms_in_the_cell": {"Al": 11, "O": 51, "Si": 11, "Ta": 5}, "shows_crystalline_order": false, "formation_energy_ev_per_atom": -2.985, "r2scan_gap_ev": 4.195, "hse06_gap_ev": 5.403, "relaxation": {"converged": true, "steps": 7, "energy_change_ev": -0.173, "largest_force_left_ev_per_angstrom": 0.04}, "structure_from_the_learned_potential": {"cubic_cell_side_angstrom": 10.372, "positions_angstrom": {"Al": [[0.377, 8.9, 1.608], [5.487, 9.219, 2.554], [9.851, 5.924, 6.857], [8.323, 3.005, 10.372], [2.762, 8.059, 3.624], [0.45, 8.098, 8.902], [0.482, 2.534, 3.869], [7.037, 6.029, 5.514], [5.662, 1.736, 5.551], [0.766, 4.707, 1.705], [4.632, 7.34, 0.841]], "O": [[0.137, 5.475, 3.128], [8.808, 8.819, 4.371], [3.054, 9.486, 4.598], [4.21, 1.497, 8.573], [3.92, 1.686, 5.534], [7.017, 1.751, 10.23], [5.869, 0.31, 1.492], [7.988, 6.783, 10.321], [10.302, 6.957, 5.582], [7.968, 6.26, 4.035], [4.616, 3.2, 1.725], [5.847, 9.969, 9.176], [1.622, 2.963, 5.173], [2.451, 4.824, 1.458], [9.52, 1.932, 7.619], [4.052, 7.798, 9.673], [1.216, 0.959, 3.814], [7.932, 9.548, 0.25], [0.983, 0.392, 6.539], [3.73, 3.781, 9.734], [2.062, 1.848, 10.308], [10.131, 5.148, 0.391], [8.275, 4.341, 9.226], [2.119, 2.837, 7.825], [5.434, 5.423, 5.445], [6.309, 8.023, 1.475], [6.918, 2.719, 6.314], [9.757, 6.565, 8.494], [4.222, 6.983, 7.126], [0.284, 4.376, 6.843], [1.062, 8.133, 3.076], [5.859, 0.283, 6.632], [3.276, 6.732, 4.579], [8.279, 5.112, 6.476], [8.577, 0.043, 6.406], [0.535, 0.235, 1.422], [7.654, 3.349, 1.661], [9.085, 8.077, 1.992], [1.871, 7.648, 8.043], [4.864, 5.66, 0.938], [10.023, 9.562, 8.393], [7.078, 7.625, 6.306], [0.658, 2.893, 2.107], [9.333, 2.765, 4.735], [6.136, 9.542, 4.101], [0.679, 8.037, 0.195], [3.978, 8.317, 2.263], [9.79, 2.155, 10.37], [2.96, 4.864, 6.383], [6.138, 1.945, 3.832], [3.714, 9.475, 7.681]], "Si": [[0.679, 1.705, 0.839], [3.979, 6.024, 5.828], [3.009, 2.466, 9.122], [7.876, 8.051, 0.913], [9.911, 0.342, 7.308], [9.042, 5.683, 9.739], [4.893, 0.144, 7.97], [3.438, 7.919, 8.187], [3.864, 4.425, 0.858], [6.709, 0.181, 0.0], [1.802, 3.79, 6.557]], "Ta": [[8.696, 3.166, 6.417], [2.338, 0.686, 5.24], [7.408, 9.24, 5.481], [9.673, 7.041, 3.812], [6.194, 2.307, 2.05]]}}, "structure_relaxed_by_dft": {"cubic_cell_side_angstrom": 10.372, "positions_angstrom": {"Al": [[0.372, 8.871, 1.598], [5.47, 9.2, 2.571], [9.859, 5.913, 6.859], [8.325, 3.059, 0.059], [2.749, 8.051, 3.626], [0.465, 8.13, 8.901], [0.525, 2.501, 3.88], [7.043, 6.021, 5.517], [5.657, 1.74, 5.519], [0.761, 4.682, 1.727], [4.614, 7.345, 0.815]], "O": [[0.153, 5.427, 3.172], [8.786, 8.797, 4.352], [3.035, 9.463, 4.635], [4.204, 1.522, 8.607], [3.924, 1.693, 5.489], [7.019, 1.763, 0.004], [5.834, 0.286, 1.506], [7.991, 6.801, 10.302], [10.291, 6.952, 5.574], [7.996, 6.227, 4.041], [4.618, 3.188, 1.679], [5.875, 10.015, 9.173], [1.641, 2.926, 5.185], [2.445, 4.821, 1.48], [9.531, 1.938, 7.617], [4.026, 7.811, 9.655], [1.246, 0.914, 3.817], [7.939, 9.545, 0.281], [0.985, 0.367, 6.56], [3.684, 3.815, 9.726], [2.034, 1.857, 10.298], [10.092, 5.136, 0.439], [8.254, 4.36, 9.251], [2.124, 2.835, 7.807], [5.434, 5.431, 5.444], [6.297, 8.011, 1.473], [6.953, 2.725, 6.247], [9.79, 6.55, 8.502], [4.223, 7.03, 7.085], [0.29, 4.366, 6.811], [1.059, 8.108, 3.062], [5.864, 0.345, 6.656], [3.277, 6.705, 4.541], [8.291, 5.103, 6.471], [8.598, 0.053, 6.378], [0.512, 0.213, 1.406], [7.62, 3.423, 1.694], [9.087, 8.031, 1.992], [1.864, 7.717, 7.994], [4.85, 5.665, 0.928], [9.997, 9.595, 8.435], [7.129, 7.634, 6.276], [0.658, 2.866, 2.117], [9.354, 2.744, 4.718], [6.097, 9.512, 4.118], [0.714, 8.022, 0.186], [3.956, 8.318, 2.244], [9.761, 2.158, 0.016], [2.953, 4.886, 6.387], [6.177, 1.935, 3.807], [3.73, 9.518, 7.681]], "Si": [[0.664, 1.684, 0.833], [3.975, 6.035, 5.82], [2.988, 2.484, 9.122], [7.867, 8.04, 0.928], [9.906, 0.342, 7.31], [9.051, 5.691, 9.745], [4.904, 0.191, 7.979], [3.436, 7.957, 8.154], [3.847, 4.437, 0.85], [6.706, 0.175, 0.04], [1.812, 3.793, 6.541]], "Ta": [[8.724, 3.155, 6.392], [2.342, 0.664, 5.268], [7.435, 9.239, 5.455], [9.69, 6.992, 3.81], [6.194, 2.308, 2.019]]}}, "run_times": ["a learned potential's quench at 7 K/ps in LAMMPS, 4 melts to a run, 4 runs (399 to 400 atoms): 3,252 to 3,328 s each on 4 vCPUs (AMD EPYC).", "a learned potential's quench of 6 small cells in LAMMPS (78 atoms): 196 s on 4 vCPUs (AMD EPYC).", "r²SCAN relaxation, 6 runs (77 to 80 atoms): 27 to 79 s each on 16 vCPUs (Intel Xeon).", "r²SCAN single point, 6 runs (77 to 80 atoms): 9 to 16 s each on 16 vCPUs (Intel Xeon).", "HSE06 single point, 6 runs (77 to 80 atoms): 23 to 40 s each on 16 vCPUs (Intel Xeon)."]}